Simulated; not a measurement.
{"subject": "A substitution in water: the Ge–O bond of GeH(SiH₃)₂–OH, attacked in water by water, with 3 further water molecules", "context": "The cluster is a free molecule that stands for one site of SiGe, with no lattice to hold it. The etchant is met in rinses and every aqueous bath. Clusters and etchants are crossed systematically, so this needn't be a workable etch, and one step's rate isn't a film's etch rate.", "cluster_smiles": "[SiH3][GeH:1]([SiH3])[OH:2]", "etchant_smiles": "[OH2:3]", "numbered_atoms": "1 is the centre, 2 leaves it, and 3 or an atom like it attacks. Protons on N, O, S and halogens are free to move, so the names are of the starting forms.", "total_charge": 0, "method": {"search": "A learned potential (OrbMol-v2), with a correction for the solvent that we fitted to DFT, searched at random for the complexes, intermediates and saddles, with protons passing directly or by way of the other molecules. It kept only paths on which the named etchant breaks the named bond, though a water may bind the centre too, and which leave the cluster's other bonds whole. So an attack by another of the molecules, on another bond or on a capping group may be faster. Most of that search ran on a quicker network that we taught to copy the potential, which then refined the lowest. All structures are closed shells, so no path by way of radicals, or of the solid's own electrons and holes, was searched.", "structures_and_vibrations": "B3LYP-D4 in PySCF, in a C-PCM continuum of water with SMD's radii (but at least 2 Å for metals), then converged the lowest candidates, followed each saddle downhill to both its ends by relaxations in short steps, and gave the vibrations, by differences of its forces. Its basis is def2-SVP on H to F, and def2-TZVP on heavier atoms without the main groups' f functions, with diffuse functions on N, chalcogens and halogens. Every structure, vibration and energy here is from DFT or beyond. ", "energies": "Final energies are single points by PySCF, in the def2-TZVPD basis with density fitting, in SMD's continuum of water at 25 °C, with SMD18's radii for Br and I and at least 2 Å for each metal. Elements past Kr have def2's scalar-relativistic core potentials, and there is no other relativity, no spin–orbit coupling and no counterpoise correction. The second continuum is C-PCM, with 1.2 times the van der Waals radii (1.32 Å for H, and at least 2.4 Å for metals) and no surface tensions. The values in a vacuum are on the same structures. There most ions with two or more negative charges don't bind their last electrons, which only the basis holds in.", "charges_and_bond_orders": "Charges, Wiberg's bond orders (both in intrinsic atomic orbitals) and frontier levels are ωB97M-V's in SMD. Atoms are numbered by their lines in that point's own structure, and angles are in degrees.", "free_energies": "A free energy adds to each method's energy the zero-point and thermal terms of a rigid rotor and harmonic oscillator, with Grimme's free-rotor entropy for soft modes, at 1 mol/L. Each state is the lowest arrangement that was found for it, with no symmetry number or entropy of conformers, so values are for one bond. Changes of conformer and of hydrogen bonds, the moves of protons away from an intermediate's centre or within the reactants' and products' complexes, and a metal's uptake of water are all taken to be fast.", "barriers_and_rates": "The barrier is the largest rise in free energy along the path, from the separate reactants, their complex, or any intermediate that is reached before that rise's top. B3LYP-D4, with estimated thermal terms, judges which minima off the path are so reached. But where such a minimum seemed deep enough to raise the barrier, and its way in lay within about 30 kJ/mol of that top, ωB97M-V at 25 °C settles it for all methods. Every method's barrier is along the path that is lowest by ωB97M-V, which needn't be its own lowest. Rates are Eyring's, with no tunnelling or recrossing. The continuum is that of pure water at 25 °C at every temperature, which is a rough stand-in for a hot or concentrated bath, and its own entropy is counted in the energy. Bringing molecules together costs a gas's entropy here, so a barrier from the separate reactants probably grows too fast with temperature, by roughly 15 kJ/mol in 100 K, and these rates give no reliable activation energy."}, "known_errors": "These calculations missed their check against measurements, in every method. On 31 measured rates of molecules in water, ωB97M-V's barriers are 13 kJ/mol (17%) off on average, which is over a hundredfold in rate. It orders 49 of 53 clearly different pairs of molecules' rates rightly, but its differences are about as far off as the measured ones are large. Against 19 etch rates of Si, Ge and their compounds, each taken as one site's barrier, it's 27 kJ/mol (30%) off, and orders only 16 of 21 clear pairs rightly, so it doesn't predict selectivities. Its 22 activation energies are 30 kJ/mol (51%) too low on average. No molecule tested an oxidation, fluoride's attack on Si, or any bond of Si or Ge but Si–O, and nothing tested HfO₂, ZrO₂, a low-k film or any III–V compound but AlN. In our own tests, three new searches in place of the one, with an earlier and less thorough way of following them up, moved 102 barriers by 4 kJ/mol (6%) on average, 13 of them by over 10, and by at most 26. Converging and vibrating the structures again in a triple-zeta basis on every atom moved 21 smaller cases' barriers by 1.2 kJ/mol (1.4%) on average, and by at most 4. The forces leave out the grid's response. Adding it, on a finer grid, moved 34 structures' free energies by 0.3 kJ/mol on average (0.4% of a typical barrier), and by at most 3.", "separate_reactants": {"about": "The zero of every level is the cluster alone at 1 mol/L, and the etchant together with its waters at 13.8 mol/L, which is pure water's 55.3 shared among such clusters, each in the continuum.", "cluster": {"centre": "Ge2", "centre's_charge": 0.5, "centre's_neighbours": [{"atoms": "Ge2–O1", "group": "OH, which leaves", "length_ang": 1.845, "bond_order": 0.73, "charge": -0.89, "hydrogen_bonds_accepted": 0}, {"atoms": "Ge2–Si3", "group": "SiH₃", "length_ang": 2.402, "bond_order": 0.96, "charge": 0.42, "angle_from_the_leaving_atom": 108}, {"atoms": "Ge2–Si4", "group": "SiH₃", "length_ang": 2.402, "bond_order": 0.96, "charge": 0.42, "angle_from_the_leaving_atom": 108}, {"atoms": "Ge2–H6", "group": "H", "length_ang": 1.542, "bond_order": 0.95, "charge": -0.08, "angle_from_the_leaving_atom": 101}], "highest_filled_eV": -9.269, "lowest_empty_eV": 0.856}, "etchant_with_its_waters": {"molecules": "4 H₂O", "highest_filled_eV": -11.552}}, "mechanism": "associative: the centre takes a new group, and the bond breaks afterwards", "lowest_path_found": [{"point": "the reactants' complex", "molecules": "GeSi₂H₈O + 4 H₂O", "free_energy_at_25_C_kJ_per_mol": {"ωB97M-V": 15.5, "PBE0-D3(BJ)": 10.3, "r²SCAN-D4": 11.5, "LC-ωPBE-D3(BJ)": 14.0, "ωB97M-V in C-PCM": 16.3}, "energy_without_thermal_terms_by_ωB97M-V_kJ_per_mol": -31.5, "centre": "Ge2", "centre's_charge": 0.49, "centre's_neighbours": [{"atoms": "Ge2–O4", "group": "OH, which leaves", "length_ang": 1.841, "bond_order": 0.73, "charge": -0.85, "hydrogen_bonds_accepted": 1}, {"atoms": "Ge2–Si1", "group": "SiH₃", "length_ang": 2.401, "bond_order": 0.97, "charge": 0.42, "angle_from_the_leaving_atom": 107}, {"atoms": "Ge2–Si3", "group": "SiH₃", "length_ang": 2.403, "bond_order": 0.96, "charge": 0.41, "angle_from_the_leaving_atom": 109}, {"atoms": "Ge2–H12", "group": "H", "length_ang": 1.543, "bond_order": 0.95, "charge": -0.08, "angle_from_the_leaving_atom": 102}]}, {"point": "saddle 1", "what": "Between the two ends of its descents, Ge2–O5 forms, H20 moves from O6 to O4 and H23 moves from O8 to O6.", "unstable_mode_per_cm": "230i", "that_mode_mostly_changes": ["O8–H23", "O6–H23"], "free_energy_at_25_C_kJ_per_mol": {"ωB97M-V": 100.2, "PBE0-D3(BJ)": 96.3, "r²SCAN-D4": 88.2, "LC-ωPBE-D3(BJ)": 98.9, "ωB97M-V in C-PCM": 103.0}, "energy_without_thermal_terms_by_ωB97M-V_kJ_per_mol": 61.2, "note": "By ωB97M-V, with the thermal terms, it lies under a neighbouring minimum, and so is no barrier from that side.", "centre": "Ge2", "centre's_charge": 0.43, "centre's_neighbours": [{"atoms": "Ge2–O4", "group": "OH₂, which leaves", "length_ang": 2.091, "bond_order": 0.4, "charge": -0.72, "hydrogen_bonds_accepted": 0}, {"atoms": "Ge2–Si1", "group": "SiH₃", "length_ang": 2.39, "bond_order": 0.98, "charge": 0.47, "angle_from_the_leaving_atom": 98}, {"atoms": "Ge2–Si3", "group": "SiH₃", "length_ang": 2.395, "bond_order": 0.97, "charge": 0.44, "angle_from_the_leaving_atom": 96}, {"atoms": "Ge2–O5", "group": "OH₂", "length_ang": 2.3, "bond_order": 0.26, "charge": -0.74, "hydrogen_bonds_accepted": 0, "angle_from_the_leaving_atom": 167}, {"atoms": "Ge2–H12", "group": "H", "length_ang": 1.526, "bond_order": 0.95, "charge": -0.06, "angle_from_the_leaving_atom": 87}], "other_changing_bonds": [{"atoms": "O4–H20", "length_ang": 1.056, "bond_order": 0.61}, {"atoms": "O6–H20", "length_ang": 1.461, "bond_order": 0.24}, {"atoms": "O6–H23", "length_ang": 1.105, "bond_order": 0.55}, {"atoms": "O8–H23", "length_ang": 1.364, "bond_order": 0.32}]}, {"point": "intermediate 1", "what": "an adduct", "molecules": "GeSi₂H₁₁O₂⁺ + OH⁻ + 2 H₂O", "free_energy_at_25_C_kJ_per_mol": {"ωB97M-V": 103.4, "PBE0-D3(BJ)": 100.5, "r²SCAN-D4": 93.3, "LC-ωPBE-D3(BJ)": 103.2, "ωB97M-V in C-PCM": 107.5}, "energy_without_thermal_terms_by_ωB97M-V_kJ_per_mol": 60.8, "centre": "Ge2", "centre's_charge": 0.43, "centre's_neighbours": [{"atoms": "Ge2–O4", "group": "OH₂, which leaves", "length_ang": 2.186, "bond_order": 0.33, "charge": -0.72, "hydrogen_bonds_accepted": 0}, {"atoms": "Ge2–Si1", "group": "SiH₃", "length_ang": 2.39, "bond_order": 0.98, "charge": 0.47, "angle_from_the_leaving_atom": 93}, {"atoms": "Ge2–Si3", "group": "SiH₃", "length_ang": 2.397, "bond_order": 0.97, "charge": 0.45, "angle_from_the_leaving_atom": 93}, {"atoms": "Ge2–O5", "group": "OH₂", "length_ang": 2.182, "bond_order": 0.33, "charge": -0.72, "hydrogen_bonds_accepted": 0, "angle_from_the_leaving_atom": 167}, {"atoms": "Ge2–H12", "group": "H", "length_ang": 1.526, "bond_order": 0.95, "charge": -0.06, "angle_from_the_leaving_atom": 84}]}, {"point": "saddle 2", "what": "Between the two ends of its descents, Ge2–O4 breaks, H18 moves from O5 to O7 and H22 moves from O7 to O8.", "unstable_mode_per_cm": "252i", "that_mode_mostly_changes": ["O8–H22", "O7–H22"], "free_energy_at_25_C_kJ_per_mol": {"ωB97M-V": 100.1, "PBE0-D3(BJ)": 95.7, "r²SCAN-D4": 87.5, "LC-ωPBE-D3(BJ)": 98.6, "ωB97M-V in C-PCM": 102.6}, "energy_without_thermal_terms_by_ωB97M-V_kJ_per_mol": 61.4, "note": "By ωB97M-V, with the thermal terms, it lies under a neighbouring minimum, and so is no barrier from that side.", "centre": "Ge2", "centre's_charge": 0.43, "centre's_neighbours": [{"atoms": "Ge2–O4", "group": "OH₂, which leaves", "length_ang": 2.28, "bond_order": 0.27, "charge": -0.73, "hydrogen_bonds_accepted": 0}, {"atoms": "Ge2–Si1", "group": "SiH₃", "length_ang": 2.39, "bond_order": 0.98, "charge": 0.47, "angle_from_the_leaving_atom": 91}, {"atoms": "Ge2–Si3", "group": "SiH₃", "length_ang": 2.397, "bond_order": 0.97, "charge": 0.45, "angle_from_the_leaving_atom": 91}, {"atoms": "Ge2–O5", "group": "OH₂", "length_ang": 2.104, "bond_order": 0.39, "charge": -0.72, "hydrogen_bonds_accepted": 0, "angle_from_the_leaving_atom": 167}, {"atoms": "Ge2–H12", "group": "H", "length_ang": 1.527, "bond_order": 0.95, "charge": -0.06, "angle_from_the_leaving_atom": 81}], "other_changing_bonds": [{"atoms": "O5–H18", "length_ang": 1.055, "bond_order": 0.6}, {"atoms": "O7–H18", "length_ang": 1.46, "bond_order": 0.24}, {"atoms": "O7–H22", "length_ang": 1.107, "bond_order": 0.54}, {"atoms": "O8–H22", "length_ang": 1.361, "bond_order": 0.32}]}, {"point": "the products' complex", "molecules": "GeSi₂H₈O + 4 H₂O", "free_energy_at_25_C_kJ_per_mol": {"ωB97M-V": 17.8, "PBE0-D3(BJ)": 13.1, "r²SCAN-D4": 13.9, "LC-ωPBE-D3(BJ)": 16.7, "ωB97M-V in C-PCM": 17.4}, "energy_without_thermal_terms_by_ωB97M-V_kJ_per_mol": -30.2, "centre": "Ge2", "centre's_charge": 0.49, "centre's_neighbours": [{"atoms": "Ge2–O4", "group": "OH₂, which leaves", "length_ang": 4.946, "bond_order": 0, "charge": -0.79, "hydrogen_bonds_accepted": 1}, {"atoms": "Ge2–Si1", "group": "SiH₃", "length_ang": 2.403, "bond_order": 0.96, "charge": 0.41}, {"atoms": "Ge2–Si3", "group": "SiH₃", "length_ang": 2.402, "bond_order": 0.97, "charge": 0.42}, {"atoms": "Ge2–O8", "group": "OH", "length_ang": 1.841, "bond_order": 0.73, "charge": -0.85, "hydrogen_bonds_accepted": 1}, {"atoms": "Ge2–H12", "group": "H", "length_ang": 1.544, "bond_order": 0.95, "charge": -0.08}]}], "barrier": {"at_25_C_kJ_per_mol": {"ωB97M-V": 103.4, "PBE0-D3(BJ)": 100.5, "r²SCAN-D4": 93.3, "LC-ωPBE-D3(BJ)": 103.2, "ωB97M-V in C-PCM": 107.5}, "range_over_the_methods_kJ_per_mol": 14.2, "that_range_as_percent_of_ωB97M-V's_barrier": 14, "by_ωB97M-V_it_runs": "from the separate reactants to intermediate 1", "its_parts_by_ωB97M-V_kJ_per_mol": {"energy_in_a_vacuum": 81.4, "the_continuum": -20.6, "zero_point_energy": -0.3, "thermal_enthalpy": 0.2, "minus_T_times_entropy": 42.6}, "the_same_rise_by_the_structures'_B3LYP-D4_kJ_per_mol": 93.7}, "rates": [{"celsius": 25, "barrier_by_ωB97M-V_kJ_per_mol": 103.4, "log10_of_the_rate_per_second_in_pure_water": {"ωB97M-V": -5.3, "PBE0-D3(BJ)": -4.8, "r²SCAN-D4": -3.6, "LC-ωPBE-D3(BJ)": -5.3, "ωB97M-V in C-PCM": -6.0}}, {"celsius": 80, "barrier_by_ωB97M-V_kJ_per_mol": 112.1, "log10_of_the_rate_per_second_in_pure_water": {"ωB97M-V": -3.7, "PBE0-D3(BJ)": -3.3, "r²SCAN-D4": -2.2, "LC-ωPBE-D3(BJ)": -3.7, "ωB97M-V in C-PCM": -4.3}}, {"celsius": 160, "barrier_by_ωB97M-V_kJ_per_mol": 124.9, "log10_of_the_rate_per_second_in_pure_water": {"ωB97M-V": -2.1, "PBE0-D3(BJ)": -1.8, "r²SCAN-D4": -0.9, "LC-ωPBE-D3(BJ)": -2.1, "ωB97M-V in C-PCM": -2.6}}], "other_saddles_or_held_points": {"about": "These are the structures' own B3LYP-D4 energies, with no thermal terms, above the reactants' complex. None is on the paths above.", "list": [{"between": ["the reactants' complex", "the products' complex"], "is_a_saddle": true, "energy_kJ_per_mol": 95.2, "changing_bonds_ang": ["Ge–O 2.08", "Ge–O 2.09", "O–H 1.52", "O–H 1.53", "O–H 1.04", "O–H 1.41", "O–H 1.03", "O–H 1.43", "O–H 1.07", "O–H 1.08"]}]}, "starts_in_the_search": 9648, "series": ["Ge–OH, with H or SiH₃ on the centre, in which what changes is the number of SiH₃ groups on the centre", "GeH(SiH₃)₂–OH with each etchant"], "structures_ang": {"the separate cluster": ["O -0.062 -1.923 1.148", "Ge 0.509 -0.267 0.570", "Si -1.205 1.333 1.089", "Si 1.058 -0.444 -1.761", "H -0.868 -2.200 0.685", "H 1.766 -0.060 1.440", "H -2.443 0.994 0.341", "H -0.759 2.695 0.695", "H -1.500 1.316 2.546", "H -0.163 -0.792 -2.533", "H 1.589 0.853 -2.253", "H 2.079 -1.503 -1.968"], "the reactants' complex": ["Si -0.678 2.931 1.832", "Ge 0.915 1.614 0.610", "Si 0.377 1.308 -1.712", "O 0.999 -0.039 1.417", "O -1.524 -1.050 1.648", "O 0.439 -2.678 -1.844", "O 2.323 -1.861 -0.056", "O -2.006 -1.926 -0.891", "H -2.008 2.272 1.775", "H -0.262 3.060 3.252", "H -0.781 4.284 1.226", "H 2.355 2.139 0.784", "H -0.996 0.760 -1.851", "H 0.439 2.624 -2.402", "H 1.340 0.378 -2.355", "H 0.088 -0.418 1.522", "H -2.132 -0.313 1.815", "H -1.739 -1.356 0.729", "H 1.143 -2.388 -1.207", "H 0.651 -2.223 -2.673", "H 2.605 -2.575 0.536", "H 1.860 -1.202 0.529", "H -1.120 -2.175 -1.264", "H -2.289 -1.164 -1.420"], "saddle 1": ["Si 0.691 -3.183 -0.760", "Ge 0.211 -0.882 -0.333", "Si 1.669 0.407 1.064", "O 0.891 -0.107 -2.153", "O -0.963 -1.466 1.556", "O 0.149 2.279 -1.913", "O -2.181 0.850 1.893", "O -1.511 2.373 -0.088", "H 1.794 -3.285 -1.748", "H -0.518 -3.860 -1.293", "H 1.101 -3.829 0.511", "H -1.171 -0.366 -0.726", "H 2.273 -0.511 2.063", "H 2.744 1.011 0.238", "H 0.919 1.471 1.771", "H 1.848 -0.165 -2.313", "H -0.480 -1.725 2.358", "H -1.467 -0.620 1.776", "H 0.890 2.848 -1.659", "H 0.636 0.916 -2.115", "H -1.932 1.462 1.106", "H -3.146 0.770 1.864", "H -0.585 2.342 -1.089", "H -1.863 3.271 -0.009"], "intermediate 1": ["Si 0.588 -3.219 -0.711", "Ge 0.136 -0.922 -0.234", "Si 1.812 0.450 0.794", "O 0.650 -0.263 -2.255", "O -0.796 -1.345 1.693", "O -0.134 2.191 -2.005", "O -1.873 0.952 2.170", "O -1.578 2.357 0.076", "H 0.898 -3.928 0.555", "H 1.753 -3.302 -1.627", "H -0.595 -3.844 -1.354", "H -1.243 -0.376 -0.594", "H 2.453 -0.346 1.872", "H 2.832 0.824 -0.217", "H 1.210 1.671 1.379", "H 1.587 -0.311 -2.505", "H -0.227 -1.621 2.429", "H -1.249 -0.468 1.965", "H -0.719 2.280 -1.137", "H 0.394 0.726 -2.248", "H -2.826 0.888 2.330", "H -1.769 1.546 1.309", "H 0.609 2.801 -1.884", "H -1.912 3.257 0.200"], "saddle 2": ["Si 0.643 -3.209 -0.725", "Ge 0.125 -0.938 -0.191", "Si 1.737 0.431 0.938", "O 0.907 -0.234 -2.214", "O -0.988 -1.340 1.548", "O 0.059 2.240 -1.903", "O -2.060 0.886 1.990", "O -1.655 2.325 0.027", "H -0.406 -3.770 -1.613", "H 0.711 -4.003 0.526", "H 1.955 -3.256 -1.417", "H -1.165 -0.352 -0.760", "H 2.169 -0.290 2.162", "H 2.908 0.648 0.053", "H 1.149 1.736 1.322", "H 1.868 -0.257 -2.349", "H -0.500 -1.648 2.329", "H -1.472 -0.437 1.800", "H 0.646 0.741 -2.188", "H 0.771 2.855 -1.674", "H -3.020 0.808 2.092", "H -1.892 1.541 1.114", "H -0.607 2.285 -1.119", "H -1.883 3.238 0.251"], "the products' complex": ["Si 1.329 0.464 -1.781", "Ge -0.716 1.505 -1.067", "Si -0.413 3.479 0.267", "O 0.793 -3.109 -0.119", "O -1.606 -2.211 -1.045", "O -0.582 0.107 2.413", "O 1.613 -1.405 1.847", "O -1.683 0.295 -0.073", "H 2.222 0.238 -0.617", "H 1.052 -0.835 -2.443", "H 2.018 1.364 -2.744", "H -1.651 1.765 -2.266", "H 0.530 3.200 1.380", "H 0.147 4.565 -0.579", "H -1.714 3.921 0.831", "H -1.684 -1.286 -0.683", "H -0.081 -2.801 -0.476", "H -2.354 -2.697 -0.666", "H -1.122 -0.393 3.043", "H 0.218 -0.458 2.252", "H 1.342 -2.014 1.112", "H 2.265 -0.810 1.446", "H 1.393 -3.096 -0.880", "H -1.315 0.212 0.845"]}, "run_times": ["search by a learned potential (OrbMol-v2) plus a model of solvation (24 atoms): 791 s on 32 vCPUs (AMD EPYC).", "convergence of saddles, with the descents to their ends, by B3LYP-D4 in C-PCM water, in PySCF, 5 runs (24 atoms): 278 to 814 s each on 8 vCPUs (AMD EPYC, Intel Xeon).", "relaxation of the lowest candidates by B3LYP-D4 in C-PCM water, in PySCF, 3 runs (24 atoms): 304 to 423 s each on 8 vCPUs (AMD EPYC, Intel Xeon).", "vibrations by B3LYP-D4 in C-PCM water, in PySCF, 5 runs (24 atoms): 628 to 976 s each on 16 vCPUs (AMD EPYC, Intel Xeon).", "def2-TZVPD single points in PySCF, in four functionals in SMD water, and in ωB97M-V also in C-PCM and a vacuum, 10 runs (3 to 24 atoms): 18 to 757 s each on 4 vCPUs (AMD EPYC, Intel Xeon).", "search by a learned potential (OrbMol-v2) plus a model of solvation, 2 runs (12 atoms): 15 to 287 s each on 16 vCPUs (AMD EPYC).", "relaxation of the lowest candidates by B3LYP-D4 in C-PCM water, in PySCF, 3 runs (3 to 12 atoms): 17 to 133 s each on 4 vCPUs (AMD EPYC).", "vibrations by B3LYP-D4 in C-PCM water, in PySCF, 3 runs (3 to 12 atoms): 7 to 249 s each on 4 vCPUs (AMD EPYC, Intel Xeon).", "search by a learned potential (OrbMol-v2) plus a model of solvation (3 atoms): 10 s on 4 vCPUs (AMD EPYC)."]}